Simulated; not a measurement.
{"title": "Ordered monolayers of R–SH (R = ethyl) on bare monoclinic HfO₂(-111)", "method": "Plane-wave PAW DFT in VASP 6.6.1, at 0 K with no vibrations. rev-vdW-DF2 relaxed the structures, and r²SCAN+rVV10, optB88-vdW and BEEF-vdW are single points on those. The three vdW-DFs use VASP's recommended PAW datasets at 500 eV, and r²SCAN+rVV10 harder ones at 600 eV. The single points have real-space projectors, a dipole correction and on a metal a finer mesh of k-points than the relaxations. Smearing is Gaussian, of 0.15 eV on a metal and otherwise 0.03, and energies are extrapolated to none. At each density, rigid molecules with extended chains were packed from random starts, the learned potential PET-MAD-S with D3 relaxed and varied the best of those, and DFT relaxed the lowest few. The free molecule is the lowest of up to four conformers, with its chain extended. A second search on the potential began from the lowest arrangements of the heads and their protons that it had found with ethyl tails.", "known_errors": "This kind of calculation missed our marks against measured monolayers, each of which was compared at its measured density, or else at the one with the lowest energy per molecule. For 33 layers the change of work function was off by 0.5 to 0.6 eV (69 to 87%, by the functional), mostly too negative, which is about as poor as guessing one value. Only 8 of those were measured from a clean face, and there rev-vdW-DF2 was off by 0.4 eV (56%). The tilts of 22 were off by 23° (109%), mostly too large. The thicknesses of 13 were off by 18%, and the densities of 18 by 19%, both mostly too small. The energies are unchecked. A second, harder search of 55 random layers found a packing over 0.1 eV lower for 3 of them, by up to 0.3 eV (16%). It moved their changes of work function, which depend strongly on the packing, by about 0.14 eV (12%) on average, and by up to 1.6 eV. Finer k-points moved 16 layers' energies by at most 0.02 eV (0.3% on average). The layer is a perfect crystal with at most three molecules in its cell, on a flat face. So small a cell can space the heads unevenly, which overstates a layer's crowding. A real layer has disordered chains, domains and pinholes, and may rebuild the face, as thiolates do on Cu, Ag and Au by binding adatoms. The search started from the stated form of the head, with acidic protons free to move, so another form may be lower. No barrier to forming the layer, or to its falling apart, was calculated. The energies leave out the entropy that a gas loses on binding, and any solvent, so they don't by themselves say which density forms. ", "face": {"name": "bare monoclinic HfO₂(-111)", "made": "The slab was cut from the bulk crystal, with 3 trilayers, of which the lowest is held. Its back is bare and relaxed. It keeps the lattice constants of r²SCAN+rVV10, and was relaxed again in each layer's own cell."}, "molecule": {"formula": "C₂H₆S", "smiles": "SCC", "R": "ethyl"}, "equation": "R–SH → RS* + H*", "notation": "* marks what is on the face, and a negative energy is downhill from the clean face and the gas. The H* is on one of the face's anions. A tilt is from the face's normal, and the thickness runs from the clean face's highest atom to each molecule's highest, both other than H, and is averaged over the cell's molecules. The change of work function is that of the vacuum level over the face, against that under the slab. It leaves out band bending.", "layers": [{"molecules_per_nm²": 4.58, "area_per_molecule_Å²": 21.8, "molecules_in_the_cell": 2, "k_points": "3×3", "energy_of_the_equation_per_molecule_eV": {"rev-vdW-DF2": -1.29, "r²SCAN+rVV10": -1.45, "optB88-vdW": -1.39, "BEEF-vdW": -0.88}, "energy_per_area_in_rev-vdW-DF2_eV_per_nm²": -5.9, "change_of_work_function_eV": {"rev-vdW-DF2": -0.96, "r²SCAN+rVV10": -0.93, "optB88-vdW": -0.95, "BEEF-vdW": -0.88}, "thickness_Å": 3.8, "each_molecule's_bonds_to_the_face_Å": ["S–Hf 2.61", "S–Hf 2.77"], "packings_relaxed_with_the_potential": 368, "DFT's_other_packings_above_it_eV_per_molecule": [0.0, 0.1], "notes_on_the_results": {"doubts": ["Protons moved as it relaxed. In each cell the molecules have given 1 to the face, where by the equation they give 2. The values are of the relaxed structure."]}}, {"molecules_per_nm²": 2.29, "area_per_molecule_Å²": 43.7, "molecules_in_the_cell": 1, "k_points": "3×3", "energy_of_the_equation_per_molecule_eV": {"rev-vdW-DF2": -1.61, "r²SCAN+rVV10": -1.88, "optB88-vdW": -1.69, "BEEF-vdW": -1.11}, "energy_per_area_in_rev-vdW-DF2_eV_per_nm²": -3.7, "change_of_work_function_eV": {"rev-vdW-DF2": -0.8, "r²SCAN+rVV10": -0.76, "optB88-vdW": -0.79, "BEEF-vdW": -0.71}, "thickness_Å": 2.1, "each_molecule's_bonds_to_the_face_Å": ["S–Hf 2.64, S–Hf 2.81"], "packings_relaxed_with_the_potential": 156, "DFT's_other_packings_above_it_eV_per_molecule": [0.03, 0.09, 0.13]}], "between_the_densities": {"molecules_per_nm²_with_the_lowest_energy_per_molecule": {"rev-vdW-DF2": 2.29, "r²SCAN+rVV10": 2.29, "optB88-vdW": 2.29, "BEEF-vdW": 2.29}, "one_density_is_within_0.05_eV_of_the_lowest_in_every_method": true, "energy_of_each_added_molecule_eV": {"from 2.29 to 4.58 per nm²": {"rev-vdW-DF2": -1.0, "r²SCAN+rVV10": -1.0, "optB88-vdW": -1.1, "BEEF-vdW": -0.6}}, "note": "An added molecule's energy is a small difference between two layers, which magnifies their errors several times."}, "structure_of_one_layer": {"molecules_per_nm²": 4.58, "cell_Å": [[6.265, 3.678, 0.0], [-5.605, 3.678, 0.0], [0.0, 0.0, 30.0]], "atoms_Å": ["O -3.95 3.17 1.00 held", "O 4.99 4.09 1.45 held", "O -1.22 4.18 1.55 held", "Hf -2.43 2.31 1.90 held", "O 2.56 4.31 1.95 held", "Hf 3.79 2.56 2.16 held", "Hf 0.65 3.77 2.45 held", "O 1.77 1.99 2.14 held", "Hf -5.03 3.99 2.42 held", "O 0.22 5.78 2.94 held", "O -0.57 2.21 3.15 held", "O -3.36 3.06 3.49 held", "O 3.72 2.88 4.13", "O 1.03 3.84 4.50", "O 0.23 0.27 4.73", "Hf -0.12 5.70 5.04", "O -1.38 4.10 5.26", "Hf -0.28 2.25 5.30", "Hf -3.34 3.49 5.49", "O -2.23 1.67 5.54", "Hf 2.76 3.79 5.75", "O 1.79 1.81 6.06", "O 1.62 5.61 6.27", "O 4.52 2.94 6.60", "O -0.26 2.59 7.34", "O -3.03 3.53 7.67", "O 2.41 3.67 7.84", "Hf 1.47 1.69 8.21", "O -5.36 3.77 8.65", "Hf 2.02 5.63 8.50", "Hf 4.49 3.22 8.57", "O 0.03 5.07 8.64", "Hf -1.26 3.49 8.91", "O -2.23 1.53 9.14", "O -2.36 5.38 9.28", "O 0.49 2.61 9.85", "S 1.85 5.40 11.09", "C 0.43 6.43 11.61", "C 0.20 6.36 13.12", "H 0.63 7.46 11.29", "H -0.48 6.07 11.09", "H 0.11 5.32 13.45", "H -0.73 6.89 13.40", "H 1.04 6.82 13.66", "S -1.81 3.86 11.59", "C -1.17 2.47 12.59", "C -1.67 2.53 14.03", "H -1.50 1.54 12.08", "H -0.07 2.52 12.53", "H -1.39 3.48 14.50", "H -1.23 1.71 14.62", "H -2.76 2.43 14.06", "H 0.98 3.26 10.41", "H -3.05 3.20 11.38"]}, "run_times": ["rev-vdW-DF2 relaxation of a molecule in VASP, with the learned potential PET-MAD-S choosing the steps, 2 runs (9 atoms): 448 to 535 s each on 8 vCPUs (AMD EPYC, Intel Xeon).", "single points of a molecule in VASP, in rev-vdW-DF2, optB88-vdW, BEEF-vdW (9 atoms): 409 s on 8 vCPUs (AMD EPYC).", "single points of a molecule in VASP, in r²SCAN+rVV10 (9 atoms): 461 s on 8 vCPUs (AMD EPYC).", "search over packings with the learned potential PET-MAD-S and D3, 5 runs (54 atoms): 282 to 501 s each on 32 vCPUs (AMD EPYC, Intel Xeon).", "rev-vdW-DF2 relaxation in VASP, with the learned potential PET-MAD-S choosing the steps, 3 runs (54 atoms): 464 to 751 s each on 32 vCPUs (AMD EPYC).", "rev-vdW-DF2 relaxation in VASP, with the learned potential PET-MAD-S choosing the steps, 7 runs (36 to 45 atoms): 461 to 1,307 s each on 16 vCPUs (AMD EPYC, Intel Xeon).", "single points in VASP, in rev-vdW-DF2, optB88-vdW, BEEF-vdW (54 atoms): 205 s on 32 vCPUs (Intel Xeon).", "single points in VASP, in r²SCAN+rVV10, 3 runs (36 to 54 atoms): 495 to 508 s each on 32 vCPUs (AMD EPYC).", "single points in VASP, in rev-vdW-DF2, with spin (54 atoms): 330 s on 32 vCPUs (AMD EPYC).", "single points in VASP, in rev-vdW-DF2, optB88-vdW, BEEF-vdW, 2 runs (36 to 45 atoms): 529 to 580 s each on 16 vCPUs (AMD EPYC).", "search over packings with the learned potential PET-MAD-S and D3, 5 runs (45 atoms): 170 to 350 s each on 16 vCPUs (AMD EPYC).", "single points in VASP, in rev-vdW-DF2, with spin (45 atoms): 592 s on 16 vCPUs (AMD EPYC)."]}